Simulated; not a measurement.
{"series": "The size of an interstitial F in crystals with a gap, at the charge +1", "what_changes": "the host", "about": "These values are gathered from the members' own records, and the series may have further members that aren't given here. A pair of members is compared in the methods that have both. The methods disagree on it if two put it in opposite orders, each by more than any stated margin, and it's otherwise too close to tell if one is within that margin. Signs are counted likewise. A percentage is null where the mean size is within the margin. Agreement between methods doesn't show that they're right.", "quantities": [{"quantity": "the relaxation volume with the Fermi level tied to the conduction band's edge, in Å³", "methods_and_checks": ["Plane-wave PAW DFT, from supercells' stresses, with each method on its own lattice. Against measurements, and as a share of their mean size, HSE06 missed the volumes of 12 dopants in Si, Ge, GaAs and diamond by 20% on average, the pressure shifts of 16 levels in Si, Ge, GaAs and InP by 19%, and the traceless dipoles of 6 defects in Si and diamond by 26%, with every clear sign right. Most of those levels' shifts are largely the band's own. No other host was checked, and so no oxide or nitride."], "members": [{"member": "4H-SiC", "HSE06": 10.4, "DD-r²SCAN": 10.5, "r²SCAN": 10.6}, {"member": "SiGe ordered as zinc blende", "note": "The search met a lower arrangement of the same atoms, as another defect or with the host rebuilt, so this one is only metastable.", "HSE06": 13.4, "DD-r²SCAN": 13.4, "r²SCAN": 13.3}, {"member": "bixbyite In2O3", "note": "The search met a lower arrangement of the same atoms, as another defect or with the host rebuilt, so this one is only metastable. "}, {"member": "crystalline InGaZnO4 with Ga and Zn ordered", "note": "The search met a lower arrangement of the same atoms, as another defect or with the host rebuilt, so this one is only metastable.", "HSE06": 16.9, "DD-r²SCAN": 16.8, "r²SCAN": 13.4}, {"member": "germanium", "note": "This volume may depend on the supercell."}, {"member": "silicon", "HSE06": 10.9, "DD-r²SCAN": 10.8, "r²SCAN": 10.8}, {"member": "wurtzite GaN", "HSE06": 17.7, "DD-r²SCAN": 17.2, "r²SCAN": 17.5}]}]}